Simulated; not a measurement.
{"formula": "HfF4", "space_group": "P2_1/c", "property": "elastic stiffness", "method": {"name": "r²SCAN, from the stresses under strains of about 1% with the atoms relaxed, at 0 K", "program": "dft", "known_error": "In our tests of r²SCAN on semiconductors and insulators without moments, the bulk modulus was typically 6% from the measured one (167 crystals), and the shear modulus 4%, mostly too high (57)."}, "notes": ["The constants are the independent ones, in Voigt's notation, with x along a and y in the plane of a and b.", "The first three moduli are a polycrystal's, as Hill's means of Reuss's and Voigt's bounds, and they give the sound speeds and the Debye temperature. The hydrostatic bulk modulus is a single crystal's, in the limit of zero pressure. The minimum conductivity is Cahill's estimate of what vibrations alone would carry in the same solid fully disordered, at high temperature, and isn't the crystal's.", "An elastically stable crystal can still have unstable vibrations.", "The values leave out spin–orbit coupling.", "The remaining notes are on the crystal's structure and ground state.", "The gap of a halide in r²SCAN is typically 25 to 35% too narrow, by our tests."], "caution": "Some of these results are doubtful; see the notes after them.", "structure": {"cell": {"a": 5.556, "b": 5.564, "c": 7.927, "beta": 105.87}, "sites": [["Hf", "4e", 0.2117, 0.1664, 0.1704], ["F", "4e", 0.0056, 0.0396, 0.7086], ["F", "4e", 0.1415, 0.6578, 0.5212], ["F", "4e", 0.313, 0.2397, 0.452], ["F", "4e", 0.4823, 0.0432, 0.7348]], "relaxed_in": "r²SCAN", "starting_structure": "a guess, made by putting other elements into another crystal's structure, and relaxing or resizing it with learned potentials"}, "values": {"bulk_modulus_GPa": 111, "shear_modulus_GPa": 46.8, "young_modulus_GPa": 123, "poisson_ratio": 0.31, "elastically_stable": true, "elastic_constants_GPa": {"C11": 162, "C12": 105, "C13": 73.9, "C22": 154, "C23": 81.7, "C33": 210, "C44": 47.0, "C55": 34.9, "C66": 104, "C15": -11.7, "C25": -4.9, "C35": -40.4, "C46": 7.6}, "density_g_per_cm3": 7.17, "hydrostatic_bulk_modulus_GPa": 105, "bulk_modulus_bounds_GPa": [105, 116], "shear_modulus_bounds_GPa": [38.7, 54.8], "universal_anisotropy_index": 2.2, "bulk_over_shear_modulus": 2.37, "young_moduli_along_x_y_z_GPa": [87.2, 75.8, 125], "linear_compressibilities_along_x_y_z_per_TPa": [3.3, 2.42, 3.78], "longitudinal_sound_speed_km_per_s": 4.91, "transverse_sound_speed_km_per_s": 2.55, "mean_sound_speed_km_per_s": 2.86, "debye_temperature_K": 374, "minimum_lattice_thermal_conductivity_W_per_m_K": 1.1}, "measured": ["Measured on HfF4 (monoclinic, C2/c): density 7.13 g/cm³.", "Measured on HfF4 (monoclinic, C2/c): density 7.1 g/cm³ (298 K).", "Measured on HfF4 (C2/c): density 7.1 g/cm³."], "ground_state": {"method": "r²SCAN", "program": "dft", "energy_above_hull_meV_per_atom": 0, "magnetic_order": "none"}, "notes_on_the_results": {"notes": ["The crystal is so anisotropic that its polycrystal's shear modulus, and what follows from that, is only a rough guide."]}, "run_times": {"this_property": ["r²SCAN relaxation in a fixed cell for the elastic constants, 9 runs (20 atoms, 90 k-points): from 12 s (1 step) to 48 s (5 steps) on 16 vCPUs (Intel Xeon), summing to 4.1 min."]}}